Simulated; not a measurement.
{"formula": "SrPt(PO4)2", "space_group": "C2/c", "property": "effective masses", "method": {"name": "r²SCAN without spin–orbit coupling or phonons, as the bare bands' conductivity masses, averaged over each edge's carriers at 300 K", "program": "The DFT code and BoltzTraP2 26.3.1"}, "notes": ["A carrier's mass is the harmonic mean over directions.", "The distance to the next band is the least at one k-point, among the states within 0.1 eV of the edge.", "Spin–orbit coupling on its heavy atoms can change the masses markedly.", "Values are capped at 50 mₑ. A heavier mass is only rough, and the interpolation's noise can make it far too light.", "Coordinates of k are in the reciprocal axes of the conventional cell.", "The remaining notes are on the crystal's structure and ground state.", "In our tests on compounds of Rh, Ir, Pd, Pt or Au with oxygen or a halogen, the gap in r²SCAN was typically 30 to 50% narrower than HSE06's, which may itself be too wide."], "caution": "Some of these results are doubtful; see the notes after them.", "structure": {"cell": {"a": 16.495, "b": 5.166, "c": 7.994, "beta": 115.53}, "sites": [["Sr", "4e", 0, 0.6855, 0.25], ["Pt", "4c", 0.25, 0.25, 0], ["P", "8f", 0.1463, 0.2407, 0.2633], ["O", "8f", 0.0545, 0.2783, 0.1058], ["O", "8f", 0.1429, 0.0224, 0.8594], ["O", "8f", 0.1594, 0.4621, 0.4072], ["O", "8f", 0.2289, 0.2368, 0.2246]], "relaxed_in": "r²SCAN", "starting_structure": "a guess, made by putting other elements into another crystal's structure, and relaxing or resizing it with learned potentials"}, "values": {"electron_mass_mₑ": 2.6, "electron_masses_by_direction_mₑ": {"along b": 1.0, "at 20° from the normal to the ab plane": 6.8, "along [10−1]": 40}, "electron_density_of_states_mass_mₑ": 6.2, "effective_density_of_conduction_states_at_300_K_per_cm3": 3.9e+20, "conduction_bottom_at": "zone-boundary point k = (0.5, 0.5, −0.5)", "distance_to_the_next_conduction_band_eV": 0.0, "hole_mass_mₑ": 3.6, "hole_masses_by_direction_mₑ": {"along b": 2.1, "along c": 3.0, "normal to the bc plane": "over 50"}, "hole_density_of_states_mass_mₑ": 5.7, "effective_density_of_valence_states_at_300_K_per_cm3": 3.4e+20, "valence_top_at": "Γ", "distance_to_the_next_valence_band_eV": 0.29}, "ground_state": {"method": "r²SCAN", "program": "dft", "energy_above_hull_meV_per_atom": 0, "magnetic_order": "none"}, "notes_on_the_results": {"notes": ["Holes, whose edge lies at Γ: 2.07 mₑ along b, 2.97 along c and 340 normal to the bc plane, with a harmonic mean of 3.65. Their density-of-states mass, with all bands and valleys, is 5.68 mₑ. At the edge's own wavevector, the next band lies 0.76 eV lower. Among the states within 0.1 eV of the edge, that vertical distance falls to about 0.29 eV.", "The gap of these bands, 2.09 eV, is well under HSE06's with spin–orbit coupling, 3.55, so their edges may be other states than the real ones, or have other shapes."], "on_the_method": {"known_error": "We have no test on bands as narrow as its holes', whose masses depend strongly on the functional, and whose real carriers often hop as small polarons."}}, "run_times": {"this_property": ["r²SCAN single point with band energies, 5 runs (24 atoms, 36 k-points): from 12 s (bands at 59 k-points) to 24 s (bands at 296 k-points) on 16 vCPUs (AMD EPYC), summing to 1.7 min.", "r²SCAN single point with band energies (24 atoms, 36 k-points, bands at 1 k-point): 12 s on 4 vCPUs (AMD EPYC).", "BoltzTraP2, band interpolation and Boltzmann transport (24 atoms, 6 bands, 525 irreducible k-points): 8 s on 4 vCPUs (AMD EPYC).", "Together these used 28 vCPU-minutes."]}}